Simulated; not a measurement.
{"series": "Wet etching of Si(NH₂)₂(OH)–NHSiH₃ by H₃O⁺ (hydrolysis)", "what_changes": "the number of explicit waters", "about": "These values are gathered from the members' own records, and the series may have further members that aren't given here. A pair of members is compared in the methods that have both. The methods disagree on it if two put it in opposite orders, each by more than any stated margin, and it's otherwise too close to tell if one is within that margin. Signs are counted likewise. A percentage is null where the mean size is within the margin. Agreement between methods doesn't show that they're right.", "quantities": [{"quantity": "the free-energy barrier at 25 °C, in kJ/mol, as the largest rise from the separate reactants, their complex or an intermediate", "methods_and_checks": ["Each cluster is a free molecule, whose name gives the bond that breaks after a dash, or as atoms 1 and 2 of its SMILES, and one step's rate isn't a film's etch rate. The functionals' values are def2-TZVPD single points by PySCF 2.15.1, in SMD water unless another continuum is named, on B3LYP-D4's structures, which a learned potential proposed, and with B3LYP-D4's vibrations. Any CCSD(T) is Psi4 1.11's DLPNO, with MP2's correction to the basis limit and ωB97M-V's solvation. The separate reactants are the cluster alone, and the etchant with its waters, each at 1 mol/L but for water, which is pure. Every method's barrier is along the path whose top is the lowest found by ωB97M-V, though it may start from a minimum beside that path, and every method's highest free energy is on that same path, which needn't be the lowest by the other methods. These calculations missed their check against measurements. ωB97M-V's barriers are 13 kJ/mol (17%) off on average for molecules in water, and order 49 of 53 clearly different pairs rightly, but its differences are about as far off as the measured ones are large. Against films' etch rates it's 27 kJ/mol (30%) off for Si, Ge and their compounds, and 44 (54%) too low for metals' oxides. It orders only 24 of 35 clear pairs of films rightly, and wrongly makes nitride faster than silica in dilute HF, and Ge slower than Si in H₂O₂.", {"for": ["no further water molecules", "1 further water molecule"], "about": "The continuum alone hydrates a small ion too weakly, so with few waters the separate reactants lie too high, by tens of kJ/mol where there are none, and the levels above them are too low. The barrier can still be much higher, with so little water to carry a proton or hydrate the group that leaves."}, "Water's own path also runs in such a bath, so a barrier above water's doesn't mean that this etchant slows the step."]}, {"quantity": "the path's highest free energy above the separate reactants at 25 °C, in kJ/mol", "methods_and_checks": ["Each cluster is a free molecule, whose name gives the bond that breaks after a dash, or as atoms 1 and 2 of its SMILES, and one step's rate isn't a film's etch rate. The functionals' values are def2-TZVPD single points by PySCF 2.15.1, in SMD water unless another continuum is named, on B3LYP-D4's structures, which a learned potential proposed, and with B3LYP-D4's vibrations. Any CCSD(T) is Psi4 1.11's DLPNO, with MP2's correction to the basis limit and ωB97M-V's solvation. The separate reactants are the cluster alone, and the etchant with its waters, each at 1 mol/L but for water, which is pure. Every method's barrier is along the path whose top is the lowest found by ωB97M-V, though it may start from a minimum beside that path, and every method's highest free energy is on that same path, which needn't be the lowest by the other methods. These calculations missed their check against measurements. ωB97M-V's barriers are 13 kJ/mol (17%) off on average for molecules in water, and order 49 of 53 clearly different pairs rightly, but its differences are about as far off as the measured ones are large. Against films' etch rates it's 27 kJ/mol (30%) off for Si, Ge and their compounds, and 44 (54%) too low for metals' oxides. It orders only 24 of 35 clear pairs of films rightly, and wrongly makes nitride faster than silica in dilute HF, and Ge slower than Si in H₂O₂.", {"for": ["no further water molecules", "1 further water molecule"], "about": "The continuum alone hydrates a small ion too weakly, so with few waters the separate reactants lie too high, by tens of kJ/mol where there are none, and the levels above them are too low. The barrier can still be much higher, with so little water to carry a proton or hydrate the group that leaves."}, "Water's own path also runs in such a bath, so a barrier above water's doesn't mean that this etchant slows the step."], "members": [{"member": "no further water molecules", "ωB97M-V": -11.0, "PBE0-D3(BJ)": -26.8, "r²SCAN-D4": -27.7, "LC-ωPBE-D3(BJ)": -21.0, "CCSD(T)": -8.8, "ωB97M-V in C-PCM": -36.7}, {"member": "1 further water molecule", "ωB97M-V": 4.0, "PBE0-D3(BJ)": -8.7, "r²SCAN-D4": -12.4, "LC-ωPBE-D3(BJ)": -6.4, "CCSD(T)": 2.2, "ωB97M-V in C-PCM": -4.8}, {"member": "2 further water molecules", "ωB97M-V": -9.3, "PBE0-D3(BJ)": -11.6, "r²SCAN-D4": -11.0, "LC-ωPBE-D3(BJ)": -11.4, "CCSD(T)": -5.7, "ωB97M-V in C-PCM": -12.9}, {"member": "3 further water molecules", "ωB97M-V": 1.2, "PBE0-D3(BJ)": 1.4, "r²SCAN-D4": -1.6, "LC-ωPBE-D3(BJ)": 3.0, "CCSD(T)": 6.9, "ωB97M-V in C-PCM": -1.0}, {"member": "4 further water molecules", "ωB97M-V": -4.0, "PBE0-D3(BJ)": -3.0, "r²SCAN-D4": -3.0, "LC-ωPBE-D3(BJ)": -5.5, "ωB97M-V in C-PCM": -3.4}, {"member": "6 further water molecules", "ωB97M-V": 5.2, "PBE0-D3(BJ)": 4.1, "r²SCAN-D4": 1.9, "LC-ωPBE-D3(BJ)": 7.4, "ωB97M-V in C-PCM": 12.2}], "agreement": {"margin": 4.0, "all methods": {"on_each_member's_sign": {"agree": 2, "disagree": 0, "too_close_to_tell": 4}, "on_each_pair's_order": {"agree": 8, "disagree": 1, "too_close_to_tell": 6}}, "PBE0-D3(BJ) against ωB97M-V": {"on_each_member's_sign": {"agree": 3, "disagree": 0, "too_close_to_tell": 3}, "on_each_pair's_order": {"agree": 9, "disagree": 1, "too_close_to_tell": 5}, "mean_difference": -5.12, "mean_absolute_difference_as_percent_of_the_mean_size": 95.4, "mean_absolute_difference_in_changes_between_members_as_percent_of_their_mean_size": 98.3}, "r²SCAN-D4 against ωB97M-V": {"on_each_member's_sign": {"agree": 2, "disagree": 0, "too_close_to_tell": 4}, "on_each_pair's_order": {"agree": 8, "disagree": 1, "too_close_to_tell": 6}, "mean_difference": -6.65, "mean_absolute_difference_as_percent_of_the_mean_size": 120.7, "mean_absolute_difference_in_changes_between_members_as_percent_of_their_mean_size": 105.6}, "LC-ωPBE-D3(BJ) against ωB97M-V": {"on_each_member's_sign": {"agree": 3, "disagree": 0, "too_close_to_tell": 3}, "on_each_pair's_order": {"agree": 10, "disagree": 0, "too_close_to_tell": 5}, "mean_difference": -3.33, "mean_absolute_difference_as_percent_of_the_mean_size": 80.7, "mean_absolute_difference_in_changes_between_members_as_percent_of_their_mean_size": 78.5}, "ωB97M-V in C-PCM against ωB97M-V": {"on_each_member's_sign": {"agree": 3, "disagree": 0, "too_close_to_tell": 3}, "on_each_pair's_order": {"agree": 9, "disagree": 0, "too_close_to_tell": 6}, "mean_difference": -5.45, "mean_absolute_difference_as_percent_of_the_mean_size": 138.0, "mean_absolute_difference_in_changes_between_members_as_percent_of_their_mean_size": 153.1}, "CCSD(T) against ωB97M-V": {"on_each_member's_sign": {"agree": 2, "disagree": 0, "too_close_to_tell": 2}, "on_each_pair's_order": {"agree": 4, "disagree": 0, "too_close_to_tell": 2}, "mean_difference": 2.42, "mean_absolute_difference_as_percent_of_the_mean_size": 52.2, "mean_absolute_difference_in_changes_between_members_as_percent_of_their_mean_size": 43.1}}}]}